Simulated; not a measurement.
{"what": "One Ar atom of 25 eV hits Si(100)-(2×1), with one Cl on each dimer atom, after 3.4 exchanges per nm² of Cl for F, along the normal, as an ion from a plasma would", "aimed_at": "a point 0.1 Å from the highest Si atom", "series": "Other records change one of the energy, the projectile, the angle, the aim and the surface.", "method": "Born–Oppenheimer dynamics on r²SCAN forces from plane-wave PAW DFT in VASP, at a cutoff of 400 eV, with the PAW files Si_GW, H_GW, Cl_h, F_GW_new and Ar_GW, the Γ point, Gaussian smearing of 0.08 eV and no dipole correction. Our script moved the atoms by velocity Verlet, with a varying time step. The slab was relaxed in r²SCAN, to forces of 0.03 eV/Å, and starts at rest, with no thermal or zero-point motion. The Ar arrives as a neutral atom with 25 eV far from the surface, and stands for an ion that has been neutralised on its way in. The atoms at the slab's back are on weak springs, with friction and a mass of at least 16 daltons, so that they take up the shock as a deep solid would. Atoms over 6.1 Å to the side of the first contact have a weaker friction, which takes up what would have spread sideways, unless the projectile has touched them or they're off their sites. Spin-polarised states are tried as atoms come loose. They're also tried every 70 steps while a bond is broken. If a trial's state is lower, and the atom or group that gains the moment is loose, that gets the difference back as motion, having been pulled back by too high a state. Otherwise the difference is lost. Whatever comes clear of the slab is taken out of the cell, and its energy is corrected for the rest of its way by calculating it and the slab apart. The run ends 60 fs after the last atom had 1 eV or was on its way out, or at a limit of time or steps. It goes on for up to 510 fs after the hardest collision while a halogen, or a projectile heavier than He, is driven in and most of the energy is potential, since it may then rebound. If a bond has changed, an atom other than H is over 2 Å from its place, or the slab has gained or lost an atom, it's then relaxed with its back held, which is a sudden quench.", "surface": "The slab was cut from the bulk crystal, with 7 atomic layers and an H-capped back. The lowest 2 layers and their H are held. The modified layer is the lowest of 6,358 structures that a search on learned potentials tried, of which r²SCAN+rVV10 in our DFT code relaxed and ranked the best. It needn't be the form that a plasma leaves. For this impact it was repeated sideways, to 2 times the area and thickened by 2.7 Å of its crystal. The cell is Si₁₄₄Cl₈F₈H₃₂, over 236 Å², and 13.6 Å thick. Here only 64 atoms count as its back, and the rest are free. Before the impact, as judged by distance, 8 of the cell's 8 F atoms are already bonded to the host (as 8 SiF).", "known_errors": "This is one trajectory, and no yield or mean. The first collision changes smoothly with the aim and the energy, but what leaves and what damage stays can change wholly with a shift of a few tenths of an Å, as a real surface's vibrations would bring. The surface is undamaged, where one under a plasma is soon disordered. The electrons stay in their ground state, so an ion's neutralisation energy and any heating of the electrons are left out. Along the part of its path that lies no more than 1 Å outside the slab, Lindhard and Scharff's formula puts the projectile's loss to them at 0.6 eV (2% of its energy), which is only a rough guide for so slow an atom. The usual cells' sizes and frictions were tested with the learned potential NEP89 and a ZBL repulsion, on 780 impacts of Ar at 25 to 75 eV on 13 surfaces, against cells of about 800 to 1,500 atoms, which for the amorphous ones were wider but no deeper. The projectile's fate was the same in 97%, and the energy that it kept differed by a mean 0.4% of the impact's. Where either cell lost an atom off its top, both lost as many in about 70%. The counts of broken bonds differed by 28% of their mean. This sort of impact hasn't been checked against measurements.", "depths": "Depths count down from the host's top, which is the highest atom of its own elements in the slab at rest, outside any loose molecule, and are negative above that. Bonds are judged by distance.", "first_atoms_near_the_line_of_flight_in_r²SCAN": [{"atom": "F", "depth_Å": -1.52, "off_the_line_by_Å": 0.58, "bonded_to": "1 Si", "its_shortest_bond_Å": 1.61, "Bader_charge_e": -0.85}, {"atom": "Si", "depth_Å": 0.0, "off_the_line_by_Å": 0.1, "bonded_to": "3 Si and 1 F", "its_shortest_bond_Å": 1.61, "Bader_charge_e": 0.84}, {"atom": "Si", "depth_Å": 1.21, "off_the_line_by_Å": 1.95, "bonded_to": "4 Si", "its_shortest_bond_Å": 2.35}, {"atom": "Si", "depth_Å": 4.02, "off_the_line_by_Å": 1.17, "bonded_to": "4 Si", "its_shortest_bond_Å": 2.33}], "outcome_in_r²SCAN": "The Ar is reflected, and keeps 0.93 eV (3.7% of its energy). Nothing else leaves within 493 fs. Once relaxed, atoms of the slab that have moved by over 1 Å: 1 F (it began 1.5 Å above the host's top). The furthest move is 8.00 Å. Bonds between its remaining atoms that are broken: 1 Si–F and 1 Si–Si. New ones: 2 Si–F (1.75 to 1.76 Å).", "the_trajectory_in_r²SCAN": {"fs": 493, "steps": 215, "the_projectile's_greatest_depth_Å": -0.79, "its_closest_approaches_Å": {"Cl": 2.55, "F": 1.58, "Si": 2.31}, "falls_to_a_lower_electronic_state": ["0.05 eV at 84 fs", "0.01 eV at 487 fs"], "what_came_clear": [{"what": "Ar", "through": "the top", "clear_after_fs": 328, "kinetic_energy_far_away_eV": 0.93, "degrees_from_the_normal": 21, "turned_by_degrees": 159, "cost_of_the_rest_of_its_way_when_taken_out_eV": 0.01}], "greatest_kinetic_energy_of_one_of_the_slab's_atoms_eV": {"Si": {"in_the_trajectory": 7.01, "from_a_head-on_collision_of_two_free_atoms": 24.24}, "Cl": {"in_the_trajectory": 1.45, "from_a_head-on_collision_of_two_free_atoms": 24.91}, "F": {"in_the_trajectory": 14.55, "from_a_head-on_collision_of_two_free_atoms": 21.84}}, "where_the_energy_is_at_the_end_eV": {"the_motion_of_all_that_left": 0.93, "the_motion_of_all_that_stayed": 5.47, "potential_energy": 8.77, "taken_up_by_friction": 10.07, "lost_in_changes_of_electronic_state": 0.06, "lost_by_the_total's_error": -0.3}, "some_steps": {"columns": ["fs", "the projectile's depth, Å", "its kinetic energy, eV", "its nearest atom, Å", "the slab's kinetic energy, eV", "the potential energy, eV"], "rows": [[1.2, -4.7, 25.02, "F 3.24", 0.0, -0.02], [7.1, -4.05, 24.89, "F 2.60", 0.0, 0.12], [13.1, -3.4, 23.18, "F 1.99", 0.06, 1.74], [19.7, -2.77, 13.83, "F 1.58", 2.98, 8.21], [21.3, -2.65, 11.15, "F 1.58", 5.16, 8.72], [30.3, -2.16, 5.85, "F 2.26", 16.52, 2.61], [43.3, -1.64, 3.63, "Si 2.40", 15.79, 5.59], [63.8, -1.08, 0.93, "Si 2.35", 15.71, 8.35], [144.5, -1.16, 0.5, "Cl 2.90", 4.84, 17.95], [210.5, -2.37, 0.93, "Si 3.45", 5.31, 16.2], [240.5, -2.96, 0.93, "Si 3.70", 7.74, 13.32], [301.0, -4.16, 0.94, "Si 4.11", 7.17, 12.0], [343.0, null, null, null, 7.67, 10.23], [469.0, null, null, null, 5.55, 9.27]]}}, "the_hardest_collision": {"about": "The step with the greatest force on the projectile, before anything had left. Its potential energy counts from the slab at rest and the projectile far away, and is a single point in each method on r²SCAN's structures. ", "fs": 21.3, "depth_Å": -2.65, "nearest_atom": "F", "distance_Å": 1.58, "r²SCAN_force_eV_per_Å": 26.7, "the_projectile's_kinetic_energy_eV": 11.15, "potential_energy_eV": {"r²SCAN": 8.72, "r²SCAN+rVV10": 8.6, "PBEsol": 8.3, "RPBE": 9.14}, "the_methods'_spread": "0.84 eV, which is 3% of the impact's energy"}, "afterwards": {"about": "The slab was relaxed in r²SCAN to forces of 0.05 eV/Å, which can leave a few tenths of an eV of strain. The lasting energy is that of this slab, and of each atom or group that was taken out, relaxed and at rest, over the untouched slab's and the free projectile's. The other methods' are single points on r²SCAN's structures. One k-point couples the damage to its periodic images, so each method's value includes +0.18 eV, by which a shifted 2×2 mesh changes r²SCAN's on the same structures.", "lasting_energy_eV (negative is downhill)": {"r²SCAN": 3.32, "r²SCAN+rVV10": 3.27, "PBEsol": 3.01, "RPBE": 3.34}, "methods_on_its_sign": "they agree", "starting_places_with_no_like_atom_within_1_Å": "1 F", "the_furthest_moves_of_over_1_Å": ["F from -0.47 0.34 1.52 to -5.62 4.06 -3.35"]}, "starting_structure": {"about": "36 atoms at and beneath the first contact, relaxed in r²SCAN. All places are in Cartesian Å, with x and y from the aim, and z from the host's top. The line of flight crosses x = y = 0 at z = 0.00.", "cell": [[10.872, 10.872, 0.0], [-10.872, 10.872, 0.0], [0.0, 0.0, 27.6]], "r²SCAN_gap_on_these_k-points_eV": 1.2, "atoms": ["Cl 2.11 -2.24 1.93", "Cl -3.32 3.19 1.93", "Cl 2.10 3.21 1.92", "Cl -3.33 -2.23 1.92", "F -0.47 0.34 1.52", "F 4.71 0.59 1.51", "F -0.72 -4.84 1.51", "Si -0.09 -0.03 0.00", "Si 1.61 -1.74 -0.01", "Si 4.33 0.98 0.00", "Si -1.11 -4.45 0.00", "Si -3.82 3.69 -0.01", "Si 2.62 2.69 -0.01", "Si -2.82 -2.74 -0.01", "Si 0.82 1.77 -1.21", "Si -1.90 -0.95 -1.21", "Si 3.41 -0.82 -1.21", "Si 0.69 -3.54 -1.21", "Si -2.02 4.62 -1.21", "Si -4.74 1.90 -1.21", "Si 3.54 4.49 -1.21", "Si -4.62 -3.67 -1.21", "Si -0.60 3.19 -2.46", "Si -3.32 0.47 -2.46", "Si 4.84 -2.24 -2.46", "Si 2.12 -4.96 -2.46", "Si 2.12 0.47 -2.69", "Si -0.60 -2.24 -2.69", "Si 0.76 4.55 -3.85", "Si -4.68 -0.89 -3.85", "Si -1.96 1.83 -3.85", "Si 0.76 -0.89 -4.02", "Si 3.48 1.83 -4.02", "Si -1.96 -3.60 -4.02", "Si -0.62 0.49 -5.29", "Si 2.15 -2.28 -5.29"]}, "run_times": ["r²SCAN relaxation in VASP (192 atoms): 1,744 s on 32 vCPUs (Intel Xeon).", "single points of a free atom or molecule in VASP, in several spin states (r²SCAN) (1 atoms): 32 s on 16 vCPUs (AMD EPYC).", "a leg of a r²SCAN trajectory in VASP, 6 runs (193 atoms): 5,289 to 7,392 s each on 32 vCPUs (AMD EPYC, Intel Xeon).", "single points in VASP (r²SCAN, r²SCAN+rVV10, PBEsol, RPBE), 3 runs (192 to 193 atoms): 799 to 839 s each on 32 vCPUs (AMD EPYC, Intel Xeon).", "single points of a free atom or molecule in VASP, in several spin states (r²SCAN, r²SCAN+rVV10, PBEsol, RPBE) (1 atoms): 54 s on 16 vCPUs (AMD EPYC).", "r²SCAN relaxation in VASP, after an impact (192 atoms): 3,521 s on 32 vCPUs (Intel Xeon).", "single point in VASP (r²SCAN), 2 runs (192 atoms): 483 to 695 s each on 32 vCPUs (AMD EPYC).", "r²SCAN single point in VASP, with Bader's charges by critic2 (192 atoms): 251 s on 32 vCPUs (AMD EPYC)."]}